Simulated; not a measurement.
{"property": "how strain changes a point defect's energies", "host": "monoclinic HfO2", "formula": "HfO2", "defect": "Ba on a site of Hf paired with a vacancy of O", "symbol": "Ba_Hf–v_O", "method": "Plane-wave PAW DFT, in a supercell of 144 sites with one k-point away from Γ, Gaussian smearing of 0.01 eV and no symmetry, at 0 K and without vibrations, dispersion or spin–orbit coupling. Each charge starts from its own lowest site, structure and spin, which a search of many sites, rebonded shapes and random moves had found in r²SCAN and HSE06, without strain and with an older build. HSE06 relaxed the atoms to 0.005 eV/Å without strain, and to 0.01 at each strain of the series. DD-r²SCAN and r²SCAN each moved the atoms again, without strain. Each method has its own lattice and elastic constants, and its cutoff's middle is 510 eV in HSE06, 570 eV in DD-r²SCAN and 570 eV in r²SCAN. DD-r²SCAN is a dielectric-dependent global hybrid on r²SCAN, whose 22.0% of exact exchange is the inverse of r²SCAN's optical permittivity. Each relaxed cell was searched for lower electronic states, with an open shell's net spin held. A strained one starts from the unstrained structure and magnetic order, so another form may come lower under strain. Dipoles come from the stress less the perfect supercell's, averaged over the defect's own symmetry. Charged formation energies have Kumagai and Oba's correction, with r²SCAN's static permittivity and its slope in the strain. Their dipoles take the band edge's own slope, in place of the program's estimated offset.", "known_error": "Against measurements, and as a share of their mean size, HSE06 missed the volumes of 12 dopants in Si, Ge, GaAs and diamond by 20% on average, the pressure shifts of 16 levels in Si, Ge, GaAs and InP by 19%, and the traceless dipoles of 6 defects in Si and diamond by 26%, with every clear sign right. Most of those levels' shifts are largely the band's own. No other host was checked, and so no oxide or nitride.", "definitions": "Strain and stress are positive in tension. The conventional cell's a lies along x and its b in the plane of x and y, and tensors are listed as xx, yy, zz, yz, xz and xy. The elastic dipole is minus the formation energy's slope in the strain, with the atoms' chemical potentials fixed. The relaxation volume is that energy's slope in the pressure, where 1 Å³ is 6.24 meV/GPa. It's the crystal's change of volume at a fixed number of sites. An atom's listed neighbours are only its nearest, and may leave out bonds that are over about a tenth longer. So these volumes and the series leave out the new site that a vacancy's atom may take elsewhere, which its formation volume and enthalpy would include. A charged defect's values depend on where its electrons go, and have the Fermi level tied to the valence band's top unless they name the conduction band. Where a strain splits either edge, dipoles and slopes take its mean, while the series takes the highest valence state and the lowest conduction one. Under biaxial strain the crystal is a film on the named plane with a free face, and under uniaxial stress a bar along the named direction with free sides, both by linear elasticity. The values hold only for the printed form and its copies under the host's symmetry. Any form on an unlike site or along an unlike bond wasn't strained, though it can lie close in energy and have slopes of the other sign.", "notes": ["By the search it can also take the charge -3 and +2, at which it wasn't strained.", "All the methods share a supercell and k-point that needn't have the host's symmetry. Where an unpaired electron has nearly equal orbitals to choose from, that can pick one or turn the dipole."], "host_crystal": {"space_group": "P2_1/c", "a_b_c_Å": {"HSE06": [5.127, 5.174, 5.302], "DD-r²SCAN": [5.102, 5.164, 5.274], "r²SCAN": [5.113, 5.182, 5.295]}, "β_in_HSE06_degrees": 99.6, "volume_per_atom_Å3": {"HSE06": 11.56, "DD-r²SCAN": 11.42, "r²SCAN": 11.53}, "bulk_modulus_GPa": {"HSE06": 209, "DD-r²SCAN": 202, "r²SCAN": 195}, "elastic_constants_in_HSE06_GPa": {"C11": 358, "C12": 180, "C13": 107, "C15": 45, "C22": 421, "C23": 174, "C25": -9, "C33": 305, "C35": 2, "C44": 97, "C46": -11, "C55": 101, "C66": 141}, "band_gap_eV": {"HSE06": 5.72, "DD-r²SCAN": 6.59, "r²SCAN": 4.59}, "gap_under_pressure_meV_per_GPa": {"HSE06": 0.4, "DD-r²SCAN": 7.8, "r²SCAN": 5.4}, "dipole_to_add_per_unit_charge_for_the_conduction_band_in_HSE06_eV": [0.9, 1.7, -2.1, 0.0, -2.7, 0.0]}, "states": [{"charge": 0, "net_spin_μB": 0, "structure_in_HSE06": {"point_group_within_0.1_Å": "1", "in_words": "One Ba has 4 O at 2.34 to 2.56 Å, 3 O at 2.73 to 2.91 Å and 1 Hf at 3.23 Å, and lies 0.61 Å from a site of Hf, which in the perfect crystal has 7 neighbours at a mean 2.15 Å. A site of O, which in the perfect crystal has 3 neighbours at a mean 2.08 Å, is empty, with 1 Ba at 1.49 Å and 2 Hf at 2.31 to 2.39 Å from its middle. The host's other largest moves are O by 0.42 Å, O by 0.32 Å, O by 0.31 Å and O by 0.31 Å.", "nearest_atoms_Å": ["Ba -0.62 0.36 -0.19", "O 2.54 -0.79 0.96", "Hf 1.93 -2.08 -0.63", "O 0.08 2.51 -0.81", "O -1.95 -0.94 -1.68", "Hf 1.42 0.40 2.32", "O 0.95 -1.04 -2.19", "O -0.27 1.37 2.09", "O -2.34 -0.99 1.15", "O -2.27 1.80 -1.83", "O -2.73 1.87 0.99"]}, "Bader_charges_and_volumes_in_HSE06": "Ba +1.55 e and 21.0 Å³; the perfect host's Hf +2.77 e and 9.8 Å³; the perfect host's O -1.39 e and 12.5 Å³", "elastic_dipole_eV": {"HSE06": [11.7, 20.5, 11.1, 1.7, 2.3, 3.1], "DD-r²SCAN": [10.4, 20.9, 9.8, 1.9, 2.7, 2.8], "r²SCAN": [10.3, 20.2, 9.6, 1.8, 2.7, 2.7]}, "relaxation_volume_Å3": {"HSE06": 9.3, "DD-r²SCAN": 7.9, "r²SCAN": 8.2}, "slopes_of_the_formation_energy": {"meV_per_%_of_biaxial_strain": {"(0 0 1)": {"HSE06": -212, "DD-r²SCAN": -211, "r²SCAN": -205}}, "meV_per_%_of_strain_under_uniaxial_stress": {"[1 0 0]": {"HSE06": -13, "DD-r²SCAN": 1, "r²SCAN": -1}}}}, {"charge": -1, "net_spin_μB": 1, "structure_in_HSE06": {"point_group_within_0.04_Å": "1", "in_words": "One Ba has 6 O at 2.35 to 2.76 Å, 1 O at 3.03 Å and 1 Hf at 3.26 Å, and lies 0.49 Å from a site of Hf, which in the perfect crystal has 7 neighbours at a mean 2.15 Å. A site of O, which in the perfect crystal has 3 neighbours at a mean 2.08 Å, is empty, with 1 Ba at 1.61 Å and 2 Hf at 2.15 to 2.29 Å from its middle. The host's other largest moves are O by 0.37 Å and O by 0.33 Å. The largest moments, in μB, are 0.30 on Hf, 0.24 on Hf and 0.19 on Ba.", "nearest_atoms_Å": ["Ba -0.68 0.39 -0.20", "Hf 1.96 -1.97 -0.50", "Hf 1.49 0.29 2.23", "O 0.13 2.51 -0.81", "O -1.92 -0.99 -1.71", "O -0.20 1.34 2.08", "O -2.31 -1.03 1.17", "O 1.01 -1.10 -2.23", "O -2.24 1.80 -1.85", "O -2.70 1.85 1.00"]}, "Bader_charges_and_volumes_in_HSE06": "Ba +1.44 e and 20.9 Å³", "elastic_dipole_eV": {"HSE06": [19.1, 19.6, 10.6, -1.4, 4.4, 4.8], "DD-r²SCAN": [19.2, 20.0, 10.8, -1.6, 4.9, 4.7], "r²SCAN": [18.4, 19.4, 10.3, -1.4, 4.8, 4.4]}, "relaxation_volume_Å3": {"HSE06": 11.0, "DD-r²SCAN": 10.8, "r²SCAN": 10.8}, "relaxation_volume_with_the_Fermi_level_at_the_conduction_band_Å3": {"HSE06": 10.9, "DD-r²SCAN": 9.5, "r²SCAN": 9.9}, "slopes_of_the_formation_energy": {"meV_per_%_of_biaxial_strain": {"(0 0 1)": {"HSE06": -275, "DD-r²SCAN": -275, "r²SCAN": -265}}, "meV_per_%_of_strain_under_uniaxial_stress": {"[1 0 0]": {"HSE06": -81, "DD-r²SCAN": -79, "r²SCAN": -74}}}}, {"charge": -2, "net_spin_μB": 0, "structure_in_HSE06": {"point_group_within_0.1_Å": "1", "in_words": "One Ba has 6 O at 2.36 to 2.73 Å and 1 Hf at 3.24 Å, and lies 0.43 Å from a site of Hf, which in the perfect crystal has 7 neighbours at a mean 2.15 Å. A site of O, which in the perfect crystal has 3 neighbours at a mean 2.08 Å, is empty, with 1 Ba at 1.68 Å, 1 Hf at 2.00 Å and 1 Hf at 2.19 Å from its middle. The host's other largest moves are O by 0.40 Å and O by 0.35 Å.", "nearest_atoms_Å": ["Ba -0.71 0.40 -0.20", "Hf 1.92 -1.87 -0.41", "Hf 1.49 0.21 2.16", "O 0.15 2.51 -0.81", "O -1.91 -1.01 -1.72", "O -0.17 1.33 2.07", "O -2.30 -1.05 1.18", "O -2.23 1.81 -1.87", "O -2.69 1.85 1.01"]}, "Bader_charges_and_volumes_in_HSE06": "Ba +1.44 e and 20.4 Å³", "elastic_dipole_eV": {"HSE06": [26.3, 21.8, 11.5, -2.4, 5.0, 5.0], "DD-r²SCAN": [26.8, 21.8, 13.0, -2.5, 5.2, 5.1], "r²SCAN": [25.1, 20.9, 11.7, -2.2, 5.3, 4.6]}, "relaxation_volume_Å3": {"HSE06": 13.7, "DD-r²SCAN": 14.3, "r²SCAN": 13.7}, "relaxation_volume_with_the_Fermi_level_at_the_conduction_band_Å3": {"HSE06": 13.6, "DD-r²SCAN": 11.8, "r²SCAN": 12.0}, "slopes_of_the_formation_energy": {"meV_per_%_of_biaxial_strain": {"(0 0 1)": {"HSE06": -359, "DD-r²SCAN": -347, "r²SCAN": -332}}, "meV_per_%_of_strain_under_uniaxial_stress": {"[1 0 0]": {"HSE06": -141, "DD-r²SCAN": -145, "r²SCAN": -131}}}}], "levels": [{"transition": "(0/-1)", "above_the_valence_band_eV": {"HSE06": 4.67, "DD-r²SCAN": 5.15, "r²SCAN": 3.91}, "growth_of_its_distance_from_the_valence_band_meV_per_GPa": {"HSE06": 11, "DD-r²SCAN": 18, "r²SCAN": 17}, "growth_of_its_distance_from_the_conduction_band_meV_per_GPa": {"HSE06": -10, "DD-r²SCAN": -10, "r²SCAN": -11}}, {"transition": "(-1/-2)", "above_the_valence_band_eV": {"HSE06": 5.16, "DD-r²SCAN": 5.73, "r²SCAN": 4.42}, "growth_of_its_distance_from_the_valence_band_meV_per_GPa": {"HSE06": 17, "DD-r²SCAN": 22, "r²SCAN": 18}, "growth_of_its_distance_from_the_conduction_band_meV_per_GPa": {"HSE06": -16, "DD-r²SCAN": -14, "r²SCAN": -13}}], "agreement_of_the_methods": "Each of the defect's volumes and slopes has 3 methods. Of the 15 that aren't close to zero, they differ on the sign of 1 (the uniaxial slope for the charge 0 on [1 0 0]), and their range is a median 10% of the largest size. They agree on the order of the charges' volumes.", "series_in_HSE06": {"hydrostatic_pressure": {"volume_change_%": [-1.5, 0.0, 1.5], "pressure_GPa": [3.05, 0.0, -3.16], "band_gap_eV": [5.732, 5.718, 5.723], "charge_0": {"change_in_formation_energy_meV": [164, 0, -198], "mean_distance_from_Ba_to_its_4_nearest_O_Å": [2.446, 2.452, 2.46], "mean_distance_from_an_empty_site_of_O_to_its_neighbours_Å": [2.046, 2.064, 2.084]}, "charge_-1": {"change_in_formation_energy_meV": [210, 0, -223], "mean_distance_from_Ba_to_its_4_nearest_O_Å": [2.446, 2.454, 2.463], "mean_distance_from_an_empty_site_of_O_to_its_neighbours_Å": [2.002, 2.018, 2.036]}, "charge_-2": {"change_in_formation_energy_meV": [270, 0, -267], "mean_distance_from_Ba_to_its_4_nearest_O_Å": [2.449, 2.457, 2.467], "mean_distance_from_an_empty_site_of_O_to_its_neighbours_Å": [1.949, 1.958, 1.971]}, "(0/-1)_above_the_valence_band_eV": [4.718, 4.672, 4.647], "(-1/-2)_above_the_valence_band_eV": [5.218, 5.158, 5.113]}, "biaxial_strain_on_(0 0 1)": {"strain_%": [-2.0, -1.0, 0.0, 1.0, 2.0], "stress_GPa": [-8.91, -4.41, 0.0, 4.24, 8.28], "volume_change_per_unit_strain": 1.08, "band_gap_eV": [5.882, 5.782, 5.718, 5.67, 5.63], "rise_of_the_valence_top_beyond_its_mean_slope_meV": [-37, -8, 0, -7, -28], "charge_0": {"change_in_formation_energy_meV": [402, 206, 0, -219, -451], "mean_distance_from_Ba_to_its_4_nearest_O_Å": [2.427, 2.439, 2.452, 2.465, 2.478], "mean_distance_from_an_empty_site_of_O_to_its_neighbours_Å": [2.035, 2.048, 2.064, 2.08, 2.096]}, "charge_-1": {"change_in_formation_energy_meV": [574, 280, 0, -274, -545], "mean_distance_from_Ba_to_its_4_nearest_O_Å": [2.428, 2.441, 2.454, 2.467, 2.481], "mean_distance_from_an_empty_site_of_O_to_its_neighbours_Å": [1.994, 2.005, 2.018, 2.032, 2.046]}, "charge_-2": {"change_in_formation_energy_meV": [771, 372, 0, -354, -698], "mean_distance_from_Ba_to_its_4_nearest_O_Å": [2.43, 2.444, 2.457, 2.471, 2.485], "mean_distance_from_an_empty_site_of_O_to_its_neighbours_Å": [1.941, 1.95, 1.958, 1.969, 1.978]}, "(0/-1)_above_the_valence_band_eV": [4.844, 4.746, 4.672, 4.617, 4.578], "(-1/-2)_above_the_valence_band_eV": [5.356, 5.25, 5.158, 5.077, 5.005]}, "uniaxial_stress_along_[1 0 0]": {"strain_%": [-1.0, 0.0, 1.0], "stress_GPa": [-2.48, 0.0, 2.59], "volume_change_per_unit_strain": 0.49, "band_gap_eV": [5.737, 5.718, 5.7], "charge_0": {"change_in_formation_energy_meV": [2, 0, -24], "mean_distance_from_Ba_to_its_4_nearest_O_Å": [2.455, 2.452, 2.45], "mean_distance_from_an_empty_site_of_O_to_its_neighbours_Å": [2.061, 2.064, 2.068]}, "charge_-1": {"change_in_formation_energy_meV": [72, 0, -90], "mean_distance_from_Ba_to_its_4_nearest_O_Å": [2.455, 2.454, 2.453], "mean_distance_from_an_empty_site_of_O_to_its_neighbours_Å": [2.016, 2.018, 2.02]}, "charge_-2": {"change_in_formation_energy_meV": [133, 0, -150], "mean_distance_from_Ba_to_its_4_nearest_O_Å": [2.458, 2.457, 2.457], "mean_distance_from_an_empty_site_of_O_to_its_neighbours_Å": [1.961, 1.958, 1.957]}, "(0/-1)_above_the_valence_band_eV": [4.742, 4.672, 4.606], "(-1/-2)_above_the_valence_band_eV": [5.219, 5.158, 5.098]}}, "run_times": ["HSE06 relaxation and search for lower states of the perfect supercell, in the DFT code (144 atoms): 42 s on one H200.", "HSE06 relaxation and search for lower states, in the DFT code, 3 runs (143 atoms): 43 to 62 s each on one H100.", "HSE06 relaxations and searches for lower states under strain of the perfect supercell, in the DFT code, 2 runs (144 atoms): 76 to 92 s each on one H200.", "HSE06 relaxations and searches for lower states under strain of the perfect supercell, in the DFT code (144 atoms): 138 s on one H100.", "HSE06 relaxations and searches for lower states under strain, in the DFT code, 3 runs (143 atoms): 261 to 505 s each on one H100.", "DD-r²SCAN relaxation and search for lower states of the perfect supercell, in the DFT code (144 atoms): 56 s on one H200.", "DD-r²SCAN relaxation and search for lower states, in the DFT code, 3 runs (143 atoms): 58 to 225 s each on one H100.", "r²SCAN relaxation and search for lower states of the perfect supercell, in the DFT code (144 atoms): 178 s on 16 vCPUs (AMD EPYC).", "r²SCAN relaxation and search for lower states, in the DFT code, 3 runs (143 atoms): 238 to 1,532 s each on 16 vCPUs (Intel Xeon 6975P-C)."]}